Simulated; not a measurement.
{"series": "Wet etching by HO₂⁻, as an oxidant, with 1 further water molecule: Si–H, with H or SiH₃ on the centre", "what_changes": "the number of SiH₃ groups on the centre", "about": "These values are gathered from the members' own records, and the series may have further members that aren't given here. A pair of members is compared in the methods that have both. The methods disagree on it if two put it in opposite orders, each by more than any stated margin, and it's otherwise too close to tell if one is within that margin. Signs are counted likewise. A percentage is null where the mean size is within the margin. Agreement between methods doesn't show that they're right.", "quantities": [{"quantity": "the free-energy barrier at 25 °C, in kJ/mol, as the largest rise from the separate reactants, their complex or an intermediate", "methods_and_checks": ["Each cluster is a free molecule, whose name gives the bond that breaks after a dash, or as atoms 1 and 2 of its SMILES, and one step's rate isn't a film's etch rate. The functionals' values are def2-TZVPD single points by PySCF 2.15.1, in SMD water unless another continuum is named, on B3LYP-D4's structures, which a learned potential proposed, and with B3LYP-D4's vibrations. Any CCSD(T) is Psi4 1.11's DLPNO, with MP2's correction to the basis limit and ωB97M-V's solvation. The separate reactants are the cluster alone, and the etchant with its waters, each at 1 mol/L but for water, which is pure. Every method's barrier is along the path whose top is the lowest found by ωB97M-V, though it may start from a minimum beside that path, and every method's highest free energy is on that same path, which needn't be the lowest by the other methods. These calculations missed their check against measurements. ωB97M-V's barriers are 13 kJ/mol (17%) off on average for molecules in water, and order 49 of 53 clearly different pairs rightly, but its differences are about as far off as the measured ones are large. Against films' etch rates it's 27 kJ/mol (30%) off for Si, Ge and their compounds, and 44 (54%) too low for metals' oxides. It orders only 24 of 35 clear pairs of films rightly, and wrongly makes nitride faster than silica in dilute HF, and Ge slower than Si in H₂O₂.", "The continuum alone hydrates a small ion too weakly, so with few waters the separate reactants lie too high, by tens of kJ/mol where there are none, and the levels above them are too low. The barrier can still be much higher, with so little water to carry a proton or hydrate the group that leaves.", "In our oxidations by peroxides, ωB97M-V is on average 14 kJ/mol (about 12% of the barrier) above CCSD(T) at 100 highest saddles whose O–O is over 1.7 Å, by up to 49, but on average level with it at 292 shorter ones. So a barrier with a long O–O is probably too high, and its choice between two mechanisms with unlike O–O lengths is unreliable.", "The products' complex is the lowest oxidised form that was found, which may lie further steps beyond the last saddle."], "members": [{"member": "SiH(SiH₃)₂–H", "note": "Oxidation in several steps.", "ωB97M-V": 72.4, "PBE0-D3(BJ)": 55.4, "r²SCAN-D4": 24.2, "LC-ωPBE-D3(BJ)": 95.2, "CCSD(T)": 58.7, "ωB97M-V in C-PCM": 62.5}, {"member": "Si(SiH₃)₃–H", "note": "Oxidation in several steps.", "ωB97M-V": 85.7, "PBE0-D3(BJ)": 68.4, "r²SCAN-D4": 33.1, "LC-ωPBE-D3(BJ)": 112.8, "CCSD(T)": 69.6, "ωB97M-V in C-PCM": 74.1}], "agreement": {"margin": 4.0, "all methods": {"on_each_member's_sign": {"agree": 2, "disagree": 0}, "on_each_pair's_order": {"agree": 1, "disagree": 0}}, "PBE0-D3(BJ) against ωB97M-V": {"on_each_member's_sign": {"agree": 2, "disagree": 0}, "on_each_pair's_order": {"agree": 1, "disagree": 0}, "mean_difference": -17.2, "mean_absolute_difference_as_percent_of_the_mean_size": 21.7, "mean_absolute_difference_in_changes_between_members_as_percent_of_their_mean_size": 2.3}, "r²SCAN-D4 against ωB97M-V": {"on_each_member's_sign": {"agree": 2, "disagree": 0}, "on_each_pair's_order": {"agree": 1, "disagree": 0}, "mean_difference": -50.4, "mean_absolute_difference_as_percent_of_the_mean_size": 63.8, "mean_absolute_difference_in_changes_between_members_as_percent_of_their_mean_size": 33.1}, "LC-ωPBE-D3(BJ) against ωB97M-V": {"on_each_member's_sign": {"agree": 2, "disagree": 0}, "on_each_pair's_order": {"agree": 1, "disagree": 0}, "mean_difference": 24.9, "mean_absolute_difference_as_percent_of_the_mean_size": 31.6, "mean_absolute_difference_in_changes_between_members_as_percent_of_their_mean_size": 32.3}, "CCSD(T) against ωB97M-V": {"on_each_member's_sign": {"agree": 2, "disagree": 0}, "on_each_pair's_order": {"agree": 1, "disagree": 0}, "mean_difference": -14.9, "mean_absolute_difference_as_percent_of_the_mean_size": 18.8, "mean_absolute_difference_in_changes_between_members_as_percent_of_their_mean_size": 18.0}, "ωB97M-V in C-PCM against ωB97M-V": {"on_each_member's_sign": {"agree": 2, "disagree": 0}, "on_each_pair's_order": {"agree": 1, "disagree": 0}, "mean_difference": -10.8, "mean_absolute_difference_as_percent_of_the_mean_size": 13.6, "mean_absolute_difference_in_changes_between_members_as_percent_of_their_mean_size": 12.8}}}, {"quantity": "the path's highest free energy above the separate reactants at 25 °C, in kJ/mol", "methods_and_checks": ["Each cluster is a free molecule, whose name gives the bond that breaks after a dash, or as atoms 1 and 2 of its SMILES, and one step's rate isn't a film's etch rate. The functionals' values are def2-TZVPD single points by PySCF 2.15.1, in SMD water unless another continuum is named, on B3LYP-D4's structures, which a learned potential proposed, and with B3LYP-D4's vibrations. Any CCSD(T) is Psi4 1.11's DLPNO, with MP2's correction to the basis limit and ωB97M-V's solvation. The separate reactants are the cluster alone, and the etchant with its waters, each at 1 mol/L but for water, which is pure. Every method's barrier is along the path whose top is the lowest found by ωB97M-V, though it may start from a minimum beside that path, and every method's highest free energy is on that same path, which needn't be the lowest by the other methods. These calculations missed their check against measurements. ωB97M-V's barriers are 13 kJ/mol (17%) off on average for molecules in water, and order 49 of 53 clearly different pairs rightly, but its differences are about as far off as the measured ones are large. Against films' etch rates it's 27 kJ/mol (30%) off for Si, Ge and their compounds, and 44 (54%) too low for metals' oxides. It orders only 24 of 35 clear pairs of films rightly, and wrongly makes nitride faster than silica in dilute HF, and Ge slower than Si in H₂O₂.", "The continuum alone hydrates a small ion too weakly, so with few waters the separate reactants lie too high, by tens of kJ/mol where there are none, and the levels above them are too low. The barrier can still be much higher, with so little water to carry a proton or hydrate the group that leaves.", "In our oxidations by peroxides, ωB97M-V is on average 14 kJ/mol (about 12% of the barrier) above CCSD(T) at 100 highest saddles whose O–O is over 1.7 Å, by up to 49, but on average level with it at 292 shorter ones. So a barrier with a long O–O is probably too high, and its choice between two mechanisms with unlike O–O lengths is unreliable.", "The products' complex is the lowest oxidised form that was found, which may lie further steps beyond the last saddle."], "members": [{"member": "SiH(SiH₃)₂–H", "ωB97M-V": 72.4, "PBE0-D3(BJ)": 55.4, "r²SCAN-D4": 24.2, "LC-ωPBE-D3(BJ)": 95.2, "CCSD(T)": 58.7, "ωB97M-V in C-PCM": 56.3}, {"member": "Si(SiH₃)₃–H", "ωB97M-V": 85.7, "PBE0-D3(BJ)": 68.4, "r²SCAN-D4": 33.1, "LC-ωPBE-D3(BJ)": 112.8, "CCSD(T)": 69.6, "ωB97M-V in C-PCM": 69.4}], "agreement": {"margin": 4.0, "all methods": {"on_each_member's_sign": {"agree": 2, "disagree": 0}, "on_each_pair's_order": {"agree": 1, "disagree": 0}}, "PBE0-D3(BJ) against ωB97M-V": {"on_each_member's_sign": {"agree": 2, "disagree": 0}, "on_each_pair's_order": {"agree": 1, "disagree": 0}, "mean_difference": -17.2, "mean_absolute_difference_as_percent_of_the_mean_size": 21.7, "mean_absolute_difference_in_changes_between_members_as_percent_of_their_mean_size": 2.3}, "r²SCAN-D4 against ωB97M-V": {"on_each_member's_sign": {"agree": 2, "disagree": 0}, "on_each_pair's_order": {"agree": 1, "disagree": 0}, "mean_difference": -50.4, "mean_absolute_difference_as_percent_of_the_mean_size": 63.8, "mean_absolute_difference_in_changes_between_members_as_percent_of_their_mean_size": 33.1}, "LC-ωPBE-D3(BJ) against ωB97M-V": {"on_each_member's_sign": {"agree": 2, "disagree": 0}, "on_each_pair's_order": {"agree": 1, "disagree": 0}, "mean_difference": 24.9, "mean_absolute_difference_as_percent_of_the_mean_size": 31.6, "mean_absolute_difference_in_changes_between_members_as_percent_of_their_mean_size": 32.3}, "CCSD(T) against ωB97M-V": {"on_each_member's_sign": {"agree": 2, "disagree": 0}, "on_each_pair's_order": {"agree": 1, "disagree": 0}, "mean_difference": -14.9, "mean_absolute_difference_as_percent_of_the_mean_size": 18.8, "mean_absolute_difference_in_changes_between_members_as_percent_of_their_mean_size": 18.0}, "ωB97M-V in C-PCM against ωB97M-V": {"on_each_member's_sign": {"agree": 2, "disagree": 0}, "on_each_pair's_order": {"agree": 1, "disagree": 0}, "mean_difference": -16.2, "mean_absolute_difference_as_percent_of_the_mean_size": 20.5, "mean_absolute_difference_in_changes_between_members_as_percent_of_their_mean_size": 1.5}}}]}